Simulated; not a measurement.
{"property": "nucleation of a metal on a surface: a small cluster, flat against heaped", "metal": "In", "atoms": 3, "substrate": "bare RuO₂(110)", "series": ["In clusters on bare RuO₂(110), by the number of atoms", "Clusters of 3 atoms on bare RuO₂(110), by the metal", "Clusters of 3 In atoms, by the substrate"], "slab": "The slab was cut from the bulk crystal, with 3 trilayers. The lowest is held at the bulk's places. Its cell has 108 atoms. This slab's lowest state is magnetic in r²SCAN+rVV10, and more weakly so in RPBE, which wasn't checked against a measurement.", "method": "Plane-wave PAW DFT, with a dipole correction, a 3×3 k-mesh and 0.15 eV of Gaussian smearing, from which the energies are extrapolated to none. PBEsol (cutoff 510 eV) chose the structures. r²SCAN+rVV10 (570 eV) and RPBE (510 eV) relaxed those again wherever they give a value, with no wider search. All are on r²SCAN+rVV10's lattice. In the DFT code each final energy had a search for lower electronic states with collinear spins, which doesn't try every magnetic order. There is no spin–orbit, zero-point or thermal term, and no vibrations were calculated. The free atom is in each method's lowest state, which needn't be the real atom's.", "search": "The learned potentials PET-MAD-S v1.6.0 and PET-OMat-S v1.0.0 (with D3) and a third one relaxed 390 random, grown and altered starts, and any that split or came within 4.3 Å of its periodic image was dropped. PBEsol at 450 eV on a 2×2 k-mesh shifted off Γ began to relax 13 of their low structures, and went on with 5, of which 3 had the full settings. A potential also chose some of the relaxations' steps, but every structure here ends on DFT's own forces (at most 0.06 eV/Å, or 0.08 in the other relaxed methods).", "definitions": "A cluster is heaped if an atom sits on top of others, or stands over 1.2 Å above one and clearly further from the slab, so an upright one counts. Any other is called flat, and can be tilted, puckered or even three-dimensional. Either may be a saddle. One under which a bond of the slab has parted counts apart, as reacted. Reactions, alloying and defects weren't searched for. But for their difference, the energies are of the lower of flat and heaped, and a positive binding is a gain.", "known_errors": "This method missed our own marks against measurements. In r²SCAN+rVV10, dimers' binding on metals had a median error of 47% (0.09 eV; always guessing the measured median gives 34%), too strong in 6 of 14, with the right sign in 10 of 11 changes over 0.1 eV. Lone atoms' binding, nearly all on metals, had a median error of 26% (0.53 eV; always guessing the measured median gives 15%), too strong in 21 of 26, with the right sign in 48 of 62 changes over 0.1 eV. Whether the flat cluster of six is the lower gave the observed wetting in 50 of 59 pairs, and wrongly said 'wets' in 9 and 'does not wet' in 0, while guessing that metals alone are wetted gets 50. No nitride, silica or passivated face was among these. A search of twice the effort from another seed, on 25 random pairs of this sort, ended over 0.1 eV lower for 8 of 129 structures and as much higher for 1 (by at most 1.2 eV, or 11% of that one's binding against free atoms). It found 6 forms that the first hadn't, and missed 3. With a denser mesh (and a metal one layer thicker) or a wider sheet, the binding per atom of 12 clusters of four against free atoms moved by at most 0.09 eV (2%). Heaped less flat moved by at most 0.11 eV (10% of its mean size), but for one case whose new search missed the lowest heap, by 2.0 eV.", "doubts": ["Some of these results are doubtful; see the notes after them."], "energies_eV": {"heaped less flat, for the whole cluster (positive if flat is lower)": {"PBEsol": 0.88}, "binding per atom, against lone adatoms": {"PBEsol": -0.02}, "binding of the last atom, against a lone adatom": {"PBEsol": -0.1}, "binding per atom, against free atoms": {"PBEsol": 3.06}}, "changes_of_form": ["In r²SCAN+rVV10 the flat cluster fell apart.", "In RPBE the flat cluster fell apart."], "structures_in_PBEsol": {"surface_cell_ang": [[11.25, 0.0], [-4.16, 10.45]], "flat": {"shape": "planar", "raised_atoms": 0, "distances_between_neighbours_ang": [3.08, 3.73, 3.74], "each_atom's_nearest_in_the_slab_ang": ["O 2.12", "O 2.12", "O 2.32, O 2.35"], "heights_over_the_clean_slab's_highest_atom_but_H_ang": [1.24, 1.23, 1.57], "largest_move_of_a_slab_atom_but_H_ang": 0.25, "bader_charge_e": 2.03, "atoms'_Hirshfeld_moments_muB": [0.0, 0.0, 0.0], "moment_of_the_cell_muB": 2.9, "work_function_eV": 4.2, "binding_within_the_cluster_lifted_off_and_frozen_eV": 2.92, "binding_of_that_frozen_cluster_to_the_slab_eV": 6.27, "distance_to_its_periodic_image_ang": 8.3, "atoms_from_its_middle_ang": ["In -0.65 1.80 -0.11", "In 1.90 0.08 -0.12", "In -1.25 -1.88 0.23"], "nearest_slab_atoms_ang": ["O 0.31 3.33 -1.21", "O 2.95 1.55 -1.23", "O -3.16 -1.91 -1.10", "O -0.68 -3.59 -1.28", "Ru 1.14 -1.06 -2.57", "O -0.84 -1.17 -2.47", "Ru -1.44 0.69 -2.59", "O 0.55 0.85 -2.49", "O 3.14 -0.93 -2.48", "O -2.05 2.60 -2.49", "Ru -1.99 -2.77 -2.49", "Ru 1.64 2.46 -2.47", "Ru 4.25 0.69 -2.47", "Ru -0.95 4.21 -2.47"]}, "heaped": {"shape": "planar", "raised_atoms": 1, "distances_between_neighbours_ang": [2.99, 2.99, 3.68], "each_atom's_nearest_in_the_slab_ang": ["O 2.22, O 2.22, O 2.47", "O 4.86", "O 2.22, O 2.22, O 2.48"], "heights_over_the_clean_slab's_highest_atom_but_H_ang": [1.23, 3.59, 1.23], "largest_move_of_a_slab_atom_but_H_ang": 0.17, "bader_charge_e": 1.88, "atoms'_Hirshfeld_moments_muB": [0.0, 0.0, 0.0], "moment_of_the_cell_muB": 3.6, "work_function_eV": 3.94, "binding_within_the_cluster_lifted_off_and_frozen_eV": 3.35, "binding_of_that_frozen_cluster_to_the_slab_eV": 4.96, "distance_to_its_periodic_image_ang": 8.9, "atoms_from_its_middle_ang": ["In 1.03 1.52 -0.79", "In 0.00 0.00 1.57", "In -1.03 -1.52 -0.79"], "nearest_slab_atoms_ang": ["O -0.51 -3.39 -1.87", "O 0.51 3.39 -1.87", "O -2.96 -1.73 -1.87", "O 2.96 1.73 -1.87", "O 0.69 1.01 -3.18", "O -0.69 -1.01 -3.18", "Ru 1.80 2.66 -3.21", "Ru -1.80 -2.66 -3.21"]}}, "lone_adatom": {"binding_against_the_free_atom_eV": {"PBEsol": 3.08, "r²SCAN+rVV10": 3.3, "RPBE": 2.58}, "in_PBEsol": {"each_atom's_nearest_in_the_slab_ang": ["O 2.31, O 2.32"], "heights_over_the_clean_slab's_highest_atom_but_H_ang": [1.86], "largest_move_of_a_slab_atom_but_H_ang": 0.12, "bader_charge_e": 0.76, "atoms'_Hirshfeld_moments_muB": [0.0], "moment_of_the_cell_muB": 5.3, "work_function_eV": 4.72}}, "free_atom's_unpaired_electrons": {"PBEsol": 1.0, "r²SCAN+rVV10": 1.0, "RPBE": 1.0}, "clean_slab_in_PBEsol": {"work_function_eV": 5.39}, "other_runs": "Those of the lone adatom, the clean slab and the other references are in this pair's record of two atoms, and each smaller cluster's in its own.", "notes_on_the_results": {"doubts": ["The clean slab is magnetic in PBEsol, r²SCAN+rVV10 and RPBE, which may be an artefact, and the energies there include whatever of that magnetism the metal quenches."]}, "run_times": ["relaxations with a learned potential, and not DFT, 2 runs (111 atoms): 15 to 27 s each on one shared H100.", "search for a cluster's structures on the learned potential PET-MAD-S v1.6.0 (111 atoms): 1,066 s on 8 vCPUs (AMD EPYC).", "search for a cluster's structures on the learned potential PET-OMat-S v1.0.0 (111 atoms): 708 s on 8 vCPUs (AMD EPYC).", "PBEsol points of a first look at a cluster (first steps chosen on PET-MAD-S v1.6.0, corrected to them), in the DFT code, 10 runs (111 atoms): 23 to 31 s each on one H100.", "PBEsol points of a first look at a cluster (first steps chosen on PET-OMat-S v1.0.0, corrected to them), in the DFT code, 2 runs (111 atoms): 25 to 28 s each on one H100.", "PBEsol points of a first look at a cluster, in the DFT code (111 atoms): 14 s on one H100.", "PBEsol points that relax a cluster (first steps chosen on PET-MAD-S v1.6.0, corrected to them), in the DFT code, 3 runs (111 atoms): 22 to 88 s each on one H100.", "PBEsol points that relax a cluster, in the DFT code (111 atoms): 21 s on one H100.", "PBEsol points that relax a cluster, with the search for lower states (first steps chosen on PET-MAD-S v1.6.0, corrected to them), in the DFT code, 2 runs (111 atoms): 68 to 78 s each on one H100.", "PBEsol points that relax a cluster, with the search for lower states, in the DFT code (111 atoms): 72 s on one H100.", "r²SCAN+rVV10 points that relax a cluster, with the search for lower states (first steps chosen on PET-MAD-S v1.6.0, corrected to them), in the DFT code (111 atoms): 100 s on one H100.", "RPBE points that relax a cluster, with the search for lower states (first steps chosen on PET-MAD-S v1.6.0, corrected to them), in the DFT code (111 atoms): 133 s on one H100.", "PBEsol single points of a cluster lifted off its slab, with the search for lower states, in the DFT code, 2 runs (3 atoms): 9 to 10 s each on one H100.", "r²SCAN+rVV10 points that relax a cluster, with the search for lower states, in the DFT code (111 atoms): 105 s on one H100.", "RPBE points that relax a cluster, with the search for lower states, in the DFT code (111 atoms): 93 s on one H100."]}